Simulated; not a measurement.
{"series": "180° walls in monolayers of SnS's type, with Sn and X above, Pb and X below", "what_changes": "the element X", "about": "These values are gathered from the members' own records, and the series may have further members that aren't given here. A pair of members is compared in the methods that have both. The methods disagree on it if two put it in opposite orders, each by more than any stated margin, and it's otherwise too close to tell if one is within that margin. Signs are counted likewise. A percentage is null where the mean size is within the margin. Agreement between methods doesn't show that they're right.", "quantities": [{"quantity": "the lower wall's energy in the wider stripes, in meV/Å", "methods_and_checks": ["Plane-wave PAW DFT in VASP, for free-standing layers with static nuclei, each in its method's own structure. Each layer's type of structure is assumed, and it may never have been made in that form. These walls weren't checked against measurements."], "members": [{"member": "PbSnSe₂ (Sn and Se above, Pb and Se below)", "note": "Its own record lists a doubt.", "r²SCAN+rVV10": 15.22}, {"member": "PbSnS₂ (Sn and S above, Pb and S below)", "note": "Its own record lists a doubt.", "r²SCAN+rVV10": 20.33}, {"member": "PbSnTe₂ (Sn and Te above, Pb and Te below)", "note": "Its own record lists a doubt."}]}]}